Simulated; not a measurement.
{"material": "C2/c Ta₂O₅(100) on P2₁/m ZrSe₃(001)", "family": "junctions of semiconductors and insulators", "design": {"substrate": "ZrSe3", "film": "Ta2O5", "fit": 1}, "method": "One abrupt interface between two stoichiometric slabs in vacuum, at 0 K, with the film strained to the substrate. Indices are on the axes of each space group's standard setting. Each crystal was relaxed beforehand in r²SCAN+rVV10 in VASP. The learned potential PET-MAD ranked its faces and endings, and with D3 chose the arrangement, and but for magnetic metals and some other magnets set the film's thinning and inner displacements and each slab's far face, which DFT holds as they are. r²SCAN+rVV10 in our DFT code (PAW, 480 eV, dipole correction) relaxed up to 6 Å on each side of the interface, and the same atoms of each slab alone, for up to three pairs of endings. The values are those of the pair with the highest work of separation less the cost of its two cuts, which is the potential's less what the bare slabs gain in DFT. Band edges are those of the unstrained bulk crystals in HSE06, plus any spin–orbit shift from r²SCAN in VASP, lined up by the atoms' potentials in each slab's middle, and followed to the interface along any field there.", "check_against_measurements": {"summary": "The valence offsets were compared with published measurements on 103 pairs, whatever face was measured, and the conduction offsets on 40, many of them derived from measured gaps. They were 0.91 and 0.93 eV off (root mean square). Half of the valence offsets were within 0.38 eV, but 19 missed by over 1 eV, and the worst by 3.9 eV. Sorted afterwards, those with a face that is said to be made neutral by a partly filled plane, or with a warning of a field, did no better than predicting no change, and those with a gap of over 6 eV were about 1.2 eV off. The work and the dipole are unchecked. About a fifth of the library was added after this comparison: most of its magnets, ordered alloys and semimetals, every crystal of over 24 atoms, and those with Pr, Nd or a noble gas.", "properties": {"valence offset": {"bar": "missed, with a mean error in a change of 0.92 eV, against a bar of 0.35 and 1.76 for predicting no change", "least_change_taken_as_resolved": "0.95 eV"}, "conduction offset": {"bar": "missed, with a mean error in a change of 0.70 eV, against a bar of 0.35 and 1.42 for predicting no change", "least_change_taken_as_resolved": "0.95 eV"}}}, "known_limit": "Our DFT code often warns that a k-mesh, which is shifted off Γ, lacks the crystal's symmetry. For 107 bulk crystals with that warning, the HSE06 gaps were within 0.1 eV of VASP's. Its effect on the slabs is untested.", "warnings": ["This is the B form of Ta₂O₅, which is made under pressure, and not the form of usual films.", "Nothing tests how far the two crystals would react in time, or whether this interface could be grown. Other faces, endings or oxygen contents can give very different values."], "substrate": {"formula": "ZrSe3", "space_group": "P2_1/m", "lattice_lengths_A": [5.418, 3.761, 9.544], "face": "(001)", "cells_in_the_ending": 1, "outer_planes_before_relaxing": "Se₂, Zr at 1.7 Å, Se at 2.6 Å", "on_the_relaxed_bare_face": "each element's outermost atom lies at a depth of 0.0 Å for Se and 1.6 Å for Zr", "hse06_gap_eV": 0.95, "r2scan_rvv10_gap_without_spin_orbit_coupling_eV": 0.56, "spin_orbit_coupling_included": true, "bare_ionisation_energy_eV": 5.71, "bare_electron_affinity_eV": 4.77}, "film": {"formula": "Ta2O5", "space_group": "C2/c", "lattice_lengths_A": [12.798, 4.838, 5.511], "face": "(100)", "cells_in_the_ending": 1, "outer_planes_before_relaxing": "O₂, Ta₂ at 0.8 Å, O₂ at 1.2 Å, O₂ at 2.5 Å", "on_the_relaxed_bare_face": "each element's outermost atom lies at a depth of 0.0 Å for O and 0.8 Å for Ta", "note": "The lattice lengths are the unstrained crystal's, and the bare levels the strained film's.", "hse06_gap_eV": 4.69, "r2scan_rvv10_gap_without_spin_orbit_coupling_eV": 3.68, "spin_orbit_coupling_included": true, "bare_ionisation_energy_eV": 8.81, "bare_electron_affinity_eV": 4.12}, "fit": "3 cells of Ta₂O₅(100) on 4 of ZrSe₃(001), with [001] along [100], in 81.5 Å² and 222 atoms; the film is strained by +3.7% and −1.7% in the plane and −0.3% along its normal", "values": {"valence_offset_eV": -2.61, "conduction_offset_eV": 1.13, "work_of_separation_J_per_m2": 0.36, "shortest_distance_across_A": 3.08, "interface_dipole_eV": 0.49, "alignment": "straddling (type I), with the lower conduction edge in ZrSe₃ and the higher valence edge in ZrSe₃"}, "standard_errors": {}, "definitions": {"valence_offset_eV": "The film's valence edge less the substrate's.", "conduction_offset_eV": "The film's conduction edge less the substrate's.", "work_of_separation_J_per_m2": "The energy to part the interface into two relaxed slabs, with the film still strained.", "shortest_distance_across_A": "The shortest distance between an atom of the substrate and one of the film.", "interface_dipole_eV": "How far joining raises the film's levels against the substrate's, from where a common vacuum level puts them."}, "search": ["the learned potential PET-MAD, with D3's dispersion, relaxed 32 placings, and has a work of separation of 0.35 J/m² for this one", "ZrSe₃ ends, before relaxing and in one cell of its face, in Se₂, Zr at 1.7 Å, Se at 2.6 Å", "Ta₂O₅ ends, before relaxing and in one cell of its face, in O₂, Ta₂ at 0.8 Å, O₂ at 1.2 Å, O₂ at 2.5 Å"], "other_endings": [], "bonding": "shortest distance across 3.08 Å (O–Se, the film's atom first); contacts within 1.17 times their covalent radii and 0.7 Å of both atoms' shortest: Ta–Se 2.5 per nm² at 3.32–3.37 Å", "structure": {"cell_A": [[0.0, 5.418, 0.0], [-15.044, 0.0, 0.0], [0.0, 0.0, 60.48]], "symbols": "Se Se Zr Se Se Zr Se Se Se Se Zr Se Se Zr Se Se Se Se Zr Se Se Zr Se Se Se Se Zr Se Se Zr Se Se Se Se Zr Se Se Zr Se Se Se Se Zr Se Se Zr Se Se Se Se Zr Se Se Zr Se Se Se Se Zr Se Se Zr Se Se Se Se Zr Se Se Zr Se Se Se Se Zr Se Se Zr Se Se Se Se Zr Se Se Zr Se Se Se Se Zr Se Se Zr Se Se O O Ta Ta O O O O O O Ta Ta O O O O Ta Ta O O O O O O Ta Ta O O O O Ta Ta O O O O O O Ta Ta O O O O Ta Ta O O O O O O Ta Ta O O O O Ta Ta O O O O O O Ta Ta O O O O Ta Ta O O O O O O Ta Ta O O O O Ta Ta O O O O O O Ta Ta O O O O Ta Ta O O O O O O Ta Ta O O O O Ta Ta O O O O O O Ta Ta O O", "substrate_atoms": 96, "positions_from_the_learned_potential_A": [[-10.34, 5.23, 7.59], [-10.35, 2.16, 7.61], [-8.47, 0.98, 9.23], [-8.46, 3.69, 10.22], [-10.34, 0.98, 11.21], [-10.34, 3.69, 12.2], [-8.46, 2.49, 13.8], [-8.46, 4.84, 13.86], [-10.34, 1.06, 17.04], [-10.34, 3.41, 17.1], [-8.46, 2.21, 18.7], [-8.46, 4.92, 19.68], [-10.34, 2.21, 20.69], [-10.34, 4.92, 21.66], [-8.46, 3.72, 23.27], [-8.46, 0.66, 23.33], [-10.34, 2.29, 26.5], [-10.34, 4.64, 26.56], [-8.46, 3.45, 28.17], [-8.45, 0.73, 29.18], [-10.34, 3.43, 30.15], [-10.34, 0.71, 31.16], [-8.43, 4.98, 32.84], [-8.51, 1.91, 32.78], [-6.58, 5.23, 7.59], [-6.59, 2.16, 7.61], [-4.7, 0.98, 9.23], [-4.7, 3.69, 10.22], [-6.58, 0.98, 11.21], [-6.58, 3.69, 12.2], [-4.7, 2.49, 13.8], [-4.7, 4.84, 13.86], [-6.58, 1.06, 17.04], [-6.58, 3.41, 17.1], [-4.7, 2.21, 18.7], [-4.7, 4.92, 19.68], [-6.58, 2.21, 20.69], [-6.58, 4.92, 21.66], [-4.7, 3.72, 23.27], [-4.7, 0.66, 23.33], [-6.58, 2.29, 26.5], [-6.58, 4.64, 26.56], [-4.7, 3.45, 28.17], [-4.71, 0.75, 29.17], [-6.58, 3.45, 30.17], [-6.58, 0.75, 31.19], [-4.66, 4.95, 32.71], [-4.69, 1.87, 32.9], [-2.82, 5.23, 7.59], [-2.83, 2.16, 7.61], [-0.94, 0.98, 9.23], [-0.94, 3.69, 10.22], [-2.82, 0.98, 11.21], [-2.82, 3.69, 12.2], [-0.94, 2.49, 13.8], [-0.94, 4.84, 13.86], [-2.82, 1.06, 17.04], [-2.82, 3.41, 17.1], [-0.94, 2.21, 18.7], [-0.94, 4.92, 19.68], [-2.82, 2.21, 20.69], [-2.82, 4.92, 21.66], [-0.94, 3.72, 23.27], [-0.94, 0.66, 23.33], [-2.82, 2.29, 26.5], [-2.82, 4.64, 26.56], [-0.94, 3.45, 28.17], [-0.96, 0.75, 29.11], [-2.82, 3.46, 30.15], [-2.81, 0.77, 31.14], [-0.94, 4.99, 32.65], [-0.85, 1.91, 32.71], [-14.1, 5.23, 7.59], [-14.11, 2.16, 7.61], [-12.23, 0.98, 9.23], [-12.22, 3.69, 10.22], [-14.11, 0.98, 11.21], [-14.1, 3.69, 12.2], [-12.22, 2.49, 13.8], [-12.22, 4.84, 13.86], [-14.1, 1.06, 17.04], [-14.1, 3.41, 17.1], [-12.22, 2.21, 18.7], [-12.22, 4.92, 19.68], [-14.1, 2.21, 20.69], [-14.1, 4.92, 21.66], [-12.22, 3.72, 23.27], [-12.22, 0.66, 23.33], [-14.1, 2.29, 26.5], [-14.1, 4.64, 26.56], [-12.22, 3.45, 28.17], [-12.19, 0.73, 29.12], [-14.1, 3.45, 30.11], [-14.1, 0.74, 31.05], [-12.31, 4.99, 32.74], [-12.24, 1.91, 32.66], [-6.54, 1.11, 52.89], [-11.3, 3.82, 52.89], [-7.56, 2.58, 52.15], [-10.28, 5.29, 52.14], [-8.79, 4.07, 52.23], [-9.05, 1.36, 52.23], [-10.82, 5.22, 50.33], [-7.02, 2.51, 50.33], [-9.21, 3.34, 48.97], [-8.62, 0.63, 48.97], [-10.17, 4.85, 48.59], [-7.66, 2.14, 48.59], [-11.06, 1.24, 47.81], [-6.77, 3.94, 47.82], [-9.27, 4.99, 46.68], [-8.56, 2.28, 46.68], [-10.17, 1.35, 45.9], [-7.66, 4.06, 45.9], [-11.11, 2.89, 45.52], [-6.72, 0.18, 45.52], [-8.33, 3.69, 44.15], [-9.51, 0.98, 44.16], [-6.71, 1.79, 42.79], [-11.12, 4.49, 42.78], [-7.66, 3.32, 42.41], [-10.17, 0.61, 42.41], [-8.56, 5.09, 41.63], [-9.27, 2.39, 41.63], [-6.77, 3.44, 40.48], [-11.06, 0.73, 40.49], [-7.66, 5.24, 39.71], [-10.16, 2.53, 39.74], [-8.62, 1.34, 39.33], [-9.21, 4.05, 39.33], [-10.85, 2.17, 38.0], [-6.99, 4.87, 37.97], [-9.06, 0.58, 36.2], [-8.76, 3.28, 36.11], [-10.26, 2.09, 36.22], [-7.55, 4.79, 36.16], [-11.26, 3.56, 35.43], [-6.59, 0.85, 35.38], [-11.56, 1.11, 52.89], [-1.27, 3.82, 52.89], [-12.57, 2.58, 52.15], [-0.25, 5.29, 52.14], [-13.81, 4.07, 52.23], [-14.06, 1.36, 52.23], [-0.79, 5.22, 50.33], [-12.03, 2.51, 50.33], [-14.22, 3.34, 48.97], [-13.64, 0.63, 48.97], [-0.14, 4.85, 48.59], [-12.68, 2.14, 48.59], [-1.04, 1.24, 47.81], [-11.78, 3.94, 47.82], [-14.29, 4.99, 46.68], [-13.57, 2.28, 46.68], [-0.15, 1.35, 45.9], [-12.67, 4.06, 45.9], [-1.08, 2.89, 45.52], [-11.73, 0.18, 45.52], [-13.34, 3.69, 44.15], [-14.52, 0.98, 44.16], [-11.73, 1.79, 42.79], [-1.09, 4.49, 42.78], [-12.67, 3.32, 42.41], [-0.14, 0.61, 42.41], [-13.57, 5.09, 41.63], [-14.29, 2.39, 41.63], [-11.79, 3.45, 40.49], [-1.03, 0.73, 40.49], [-12.68, 5.24, 39.71], [-0.14, 2.53, 39.72], [-13.63, 1.34, 39.35], [-14.23, 4.05, 39.34], [-0.74, 2.13, 37.96], [-12.09, 4.88, 37.94], [-14.09, 0.57, 35.94], [-13.79, 3.28, 36.06], [-0.25, 2.07, 36.14], [-12.58, 4.79, 36.12], [-1.28, 3.56, 35.45], [-11.53, 0.86, 35.46], [-1.53, 1.11, 52.89], [-6.28, 3.82, 52.89], [-2.54, 2.58, 52.15], [-5.27, 5.29, 52.14], [-3.78, 4.07, 52.23], [-4.03, 1.36, 52.23], [-5.8, 5.22, 50.33], [-2.0, 2.51, 50.33], [-4.2, 3.34, 48.97], [-3.61, 0.63, 48.97], [-5.15, 4.85, 48.59], [-2.65, 2.14, 48.59], [-6.05, 1.24, 47.81], [-1.75, 3.94, 47.82], [-4.26, 4.99, 46.68], [-3.54, 2.28, 46.68], [-5.16, 1.35, 45.9], [-2.64, 4.06, 45.9], [-6.1, 2.89, 45.52], [-1.7, 0.18, 45.52], [-3.31, 3.69, 44.15], [-4.49, 0.98, 44.16], [-1.7, 1.79, 42.79], [-6.1, 4.49, 42.78], [-2.64, 3.32, 42.41], [-5.16, 0.61, 42.41], [-3.54, 5.09, 41.63], [-4.26, 2.39, 41.63], [-1.76, 3.44, 40.49], [-6.05, 0.73, 40.49], [-2.66, 5.24, 39.74], [-5.16, 2.53, 39.7], [-3.61, 1.34, 39.33], [-4.2, 4.05, 39.34], [-5.81, 2.16, 37.95], [-1.99, 4.83, 38.01], [-4.11, 0.51, 36.17], [-3.76, 3.23, 36.1], [-5.28, 2.06, 36.13], [-2.58, 4.77, 36.22], [-6.27, 3.55, 35.4], [-1.62, 0.84, 35.5]], "relaxed_positions_A": [[-10.34, 5.23, 7.59], [-10.35, 2.16, 7.61], [-8.47, 0.98, 9.23], [-8.46, 3.69, 10.22], [-10.34, 0.98, 11.21], [-10.34, 3.69, 12.2], [-8.46, 2.49, 13.8], [-8.46, 4.84, 13.86], [-10.34, 1.06, 17.04], [-10.34, 3.41, 17.1], [-8.46, 2.21, 18.7], [-8.46, 4.92, 19.68], [-10.34, 2.21, 20.69], [-10.34, 4.92, 21.66], [-8.46, 3.72, 23.27], [-8.46, 0.66, 23.33], [-10.34, 2.29, 26.5], [-10.34, 4.64, 26.56], [-8.46, 3.45, 28.17], [-8.45, 0.73, 29.17], [-10.34, 3.43, 30.16], [-10.36, 0.71, 31.14], [-8.45, 4.99, 32.87], [-8.51, 1.92, 32.76], [-6.58, 5.23, 7.59], [-6.59, 2.16, 7.61], [-4.7, 0.98, 9.23], [-4.7, 3.69, 10.22], [-6.58, 0.98, 11.21], [-6.58, 3.69, 12.2], [-4.7, 2.49, 13.8], [-4.7, 4.84, 13.86], [-6.58, 1.06, 17.04], [-6.58, 3.41, 17.1], [-4.7, 2.21, 18.7], [-4.7, 4.92, 19.68], [-6.58, 2.21, 20.69], [-6.58, 4.92, 21.66], [-4.7, 3.72, 23.27], [-4.7, 0.66, 23.33], [-6.58, 2.29, 26.5], [-6.58, 4.64, 26.56], [-4.7, 3.45, 28.17], [-4.72, 0.75, 29.16], [-6.58, 3.44, 30.17], [-6.58, 0.74, 31.18], [-4.66, 4.95, 32.71], [-4.68, 1.87, 32.89], [-2.82, 5.23, 7.59], [-2.83, 2.16, 7.61], [-0.94, 0.98, 9.23], [-0.94, 3.69, 10.22], [-2.82, 0.98, 11.21], [-2.82, 3.69, 12.2], [-0.94, 2.49, 13.8], [-0.94, 4.84, 13.86], [-2.82, 1.06, 17.04], [-2.82, 3.41, 17.1], [-0.94, 2.21, 18.7], [-0.94, 4.92, 19.68], [-2.82, 2.21, 20.69], [-2.82, 4.92, 21.66], [-0.94, 3.72, 23.27], [-0.94, 0.66, 23.33], [-2.82, 2.29, 26.5], [-2.82, 4.64, 26.56], [-0.94, 3.45, 28.17], [-0.96, 0.75, 29.1], [-2.82, 3.46, 30.15], [-2.81, 0.76, 31.12], [-0.94, 4.98, 32.65], [-0.86, 1.91, 32.72], [-14.1, 5.23, 7.59], [-14.11, 2.16, 7.61], [-12.23, 0.98, 9.23], [-12.22, 3.69, 10.22], [-14.11, 0.98, 11.21], [-14.1, 3.69, 12.2], [-12.22, 2.49, 13.8], [-12.22, 4.84, 13.86], [-14.1, 1.06, 17.04], [-14.1, 3.41, 17.1], [-12.22, 2.21, 18.7], [-12.22, 4.92, 19.68], [-14.1, 2.21, 20.69], [-14.1, 4.92, 21.66], [-12.22, 3.72, 23.27], [-12.22, 0.66, 23.33], [-14.1, 2.29, 26.5], [-14.1, 4.64, 26.56], [-12.22, 3.45, 28.17], [-12.19, 0.73, 29.11], [-14.1, 3.45, 30.12], [-14.11, 0.74, 31.05], [-12.31, 5.0, 32.77], [-12.24, 1.93, 32.65], [-6.55, 1.11, 52.9], [-11.3, 3.82, 52.9], [-7.56, 2.59, 52.16], [-10.29, 5.3, 52.16], [-8.8, 4.07, 52.24], [-9.05, 1.36, 52.24], [-10.82, 5.23, 50.34], [-7.02, 2.52, 50.34], [-9.21, 3.34, 48.99], [-8.63, 0.63, 48.98], [-10.17, 4.85, 48.6], [-7.67, 2.15, 48.6], [-11.07, 1.24, 47.83], [-6.77, 3.95, 47.83], [-9.28, 4.99, 46.69], [-8.56, 2.29, 46.69], [-10.18, 1.35, 45.91], [-7.66, 4.06, 45.91], [-11.12, 2.89, 45.53], [-6.72, 0.18, 45.53], [-8.33, 3.69, 44.16], [-9.51, 0.98, 44.17], [-6.72, 1.79, 42.8], [-11.12, 4.49, 42.79], [-7.66, 3.32, 42.42], [-10.18, 0.61, 42.42], [-8.56, 5.1, 41.64], [-9.28, 2.39, 41.64], [-6.78, 3.43, 40.5], [-11.06, 0.72, 40.5], [-7.66, 5.22, 39.72], [-10.17, 2.52, 39.74], [-8.63, 1.33, 39.35], [-9.21, 4.04, 39.35], [-10.86, 2.17, 38.01], [-6.99, 4.87, 37.98], [-9.04, 0.6, 36.23], [-8.77, 3.3, 36.16], [-10.26, 2.08, 36.23], [-7.55, 4.79, 36.17], [-11.24, 3.58, 35.45], [-6.59, 0.86, 35.4], [-11.56, 1.11, 52.9], [-1.27, 3.82, 52.9], [-12.58, 2.59, 52.16], [-0.26, 5.3, 52.16], [-13.81, 4.07, 52.24], [-14.07, 1.36, 52.24], [-0.79, 5.23, 50.34], [-12.04, 2.52, 50.34], [-14.23, 3.34, 48.99], [-13.64, 0.63, 48.98], [-0.14, 4.85, 48.6], [-12.68, 2.15, 48.6], [-1.04, 1.24, 47.83], [-11.79, 3.95, 47.83], [-14.29, 4.99, 46.69], [-13.58, 2.29, 46.69], [-0.15, 1.35, 45.91], [-12.68, 4.06, 45.91], [-1.09, 2.89, 45.53], [-11.74, 0.18, 45.53], [-13.35, 3.69, 44.16], [-14.53, 0.98, 44.17], [-11.73, 1.79, 42.8], [-1.09, 4.49, 42.79], [-12.68, 3.32, 42.42], [-0.15, 0.61, 42.42], [-13.58, 5.1, 41.64], [-14.29, 2.39, 41.64], [-11.79, 3.44, 40.5], [-1.04, 0.73, 40.5], [-12.68, 5.23, 39.72], [-0.15, 2.52, 39.73], [-13.63, 1.33, 39.37], [-14.24, 4.04, 39.36], [-0.74, 2.13, 37.97], [-12.09, 4.88, 37.95], [-14.08, 0.58, 35.95], [-13.79, 3.29, 36.1], [-0.26, 2.07, 36.14], [-12.57, 4.78, 36.12], [-1.27, 3.57, 35.47], [-11.53, 0.88, 35.48], [-1.53, 1.11, 52.9], [-6.29, 3.82, 52.9], [-2.55, 2.59, 52.16], [-5.27, 5.3, 52.16], [-3.78, 4.07, 52.24], [-4.04, 1.36, 52.24], [-5.81, 5.23, 50.34], [-2.01, 2.52, 50.34], [-4.2, 3.34, 48.99], [-3.61, 0.63, 48.98], [-5.16, 4.85, 48.6], [-2.65, 2.15, 48.6], [-6.06, 1.24, 47.83], [-1.76, 3.95, 47.83], [-4.26, 4.99, 46.69], [-3.55, 2.29, 46.69], [-5.17, 1.35, 45.91], [-2.65, 4.06, 45.91], [-6.1, 2.89, 45.53], [-1.71, 0.18, 45.53], [-3.32, 3.69, 44.16], [-4.5, 0.98, 44.17], [-1.7, 1.79, 42.8], [-6.11, 4.49, 42.79], [-2.65, 3.32, 42.42], [-5.16, 0.61, 42.42], [-3.55, 5.1, 41.64], [-4.26, 2.39, 41.64], [-1.76, 3.43, 40.5], [-6.05, 0.73, 40.5], [-2.66, 5.23, 39.75], [-5.17, 2.51, 39.71], [-3.61, 1.33, 39.34], [-4.21, 4.04, 39.35], [-5.82, 2.17, 37.96], [-1.99, 4.83, 38.02], [-4.1, 0.52, 36.2], [-3.77, 3.25, 36.13], [-5.28, 2.06, 36.14], [-2.58, 4.76, 36.23], [-6.26, 3.57, 35.42], [-1.62, 0.85, 35.52]], "largest_force_eV_per_A": 0.069}, "run_times": ["structure search with the learned potential PET-MAD and D3 (222 atoms): 535 s on 16 vCPUs (AMD EPYC).", "r²SCAN+rVV10 potentials and edges of a bulk crystal in our DFT code, 2 runs (8 to 14 atoms): 9 to 10 s each on 16 vCPUs (AMD EPYC, Intel Xeon).", "HSE06 band edges of a bulk crystal in our DFT code, 2 runs (8 to 14 atoms): 9 to 10 s each on 16 vCPUs (AMD EPYC).", "r²SCAN+rVV10 relaxation of a slab in our DFT code, 3 runs (96 to 222 atoms): 140 to 2,002 s each on 16 vCPUs (AMD EPYC, Intel Xeon).", "r²SCAN+rVV10 single point of a slab in our DFT code, 3 runs (96 to 222 atoms): 54 to 550 s each on 16 vCPUs (AMD EPYC, Intel Xeon)."]}